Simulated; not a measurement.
{"material": "P6₃/m LaBr₃(10-10) on I4/mmm Cs₂HgO₂(101)", "family": "junctions of semiconductors and insulators", "design": {"substrate": "Cs2HgO2", "film": "LaBr3", "fit": 1}, "method": "One abrupt interface between two stoichiometric slabs in vacuum, at 0 K, with the film strained to the substrate. Indices are on the axes of each space group's standard setting. Each crystal was relaxed beforehand in r²SCAN+rVV10 in VASP. The learned potential PET-MAD ranked its faces and endings, and with D3 chose the arrangement, and but for magnetic metals and some other magnets set the film's thinning and inner displacements and each slab's far face, which DFT holds as they are. r²SCAN+rVV10 in our DFT code (PAW, 480 eV, dipole correction) relaxed up to 6 Å on each side of the interface, and the same atoms of each slab alone, for up to three pairs of endings. The values are those of the pair with the highest work of separation less the cost of its two cuts, which is the potential's less what the bare slabs gain in DFT. Band edges are those of the unstrained bulk crystals in HSE06, plus any spin–orbit shift from r²SCAN in VASP, lined up by the atoms' potentials in each slab's middle, and followed to the interface along any field there.", "check_against_measurements": {"summary": "The valence offsets were compared with published measurements on 103 pairs, whatever face was measured, and the conduction offsets on 40, many of them derived from measured gaps. They were 0.91 and 0.93 eV off (root mean square). Half of the valence offsets were within 0.38 eV, but 19 missed by over 1 eV, and the worst by 3.9 eV. Sorted afterwards, those with a face that is said to be made neutral by a partly filled plane, or with a warning of a field, did no better than predicting no change, and those with a gap of over 6 eV were about 1.2 eV off. The work and the dipole are unchecked. About a fifth of the library was added after this comparison: most of its magnets, ordered alloys and semimetals, every crystal of over 24 atoms, and those with Pr, Nd or a noble gas.", "properties": {"valence offset": {"bar": "missed, with a mean error in a change of 0.92 eV, against a bar of 0.35 and 1.76 for predicting no change", "least_change_taken_as_resolved": "0.95 eV"}, "conduction offset": {"bar": "missed, with a mean error in a change of 0.70 eV, against a bar of 0.35 and 1.42 for predicting no change", "least_change_taken_as_resolved": "0.95 eV"}}}, "known_limit": "Our DFT code often warns that a k-mesh, which is shifted off Γ, lacks the crystal's symmetry. For 107 bulk crystals with that warning, the HSE06 gaps were within 0.1 eV of VASP's. Its effect on the slabs is untested.", "warnings": ["Nothing tests how far the two crystals would react in time, or whether this interface could be grown. Other faces, endings or oxygen contents can give very different values."], "caution": "Some of these results are doubtful; see the notes after them.", "substrate": {"formula": "Cs2HgO2", "space_group": "I4/mmm", "lattice_lengths_A": [4.358, 4.358, 14.579], "face": "(101)", "cells_in_the_ending": 1, "outer_planes_before_relaxing": "Cs, O at 0.8 Å, Hg at 1.4 Å, O at 2.0 Å", "on_the_relaxed_bare_face": "each element's outermost atom lies at a depth of 0.0 Å for Cs, 1.0 Å for O and 1.3 Å for Hg", "hse06_gap_eV": 3.41, "r2scan_rvv10_gap_without_spin_orbit_coupling_eV": 2.44, "spin_orbit_coupling_included": true, "bare_ionisation_energy_eV": 3.88, "bare_electron_affinity_eV": 0.47}, "film": {"formula": "LaBr3", "space_group": "P6_3/m", "lattice_lengths_A": [7.973, 7.973, 4.515], "face": "(10-10)", "cells_in_the_ending": 1, "outer_planes_before_relaxing": "Br, LaBr at 1.6 Å, Br at 2.1 Å", "on_the_relaxed_bare_face": "each element's outermost atom lies at a depth of 0.0 Å for Br and 1.8 Å for La", "note": "The lattice lengths are the unstrained crystal's, and the bare levels the strained film's.", "hse06_gap_eV": 4.4, "r2scan_rvv10_gap_without_spin_orbit_coupling_eV": 3.61, "spin_orbit_coupling_included": true, "bare_ionisation_energy_eV": 7.66, "bare_electron_affinity_eV": 3.26}, "fit": "2 cells of LaBr₃(10-10) on 2 of Cs₂HgO₂(101), with [0001] along [010], in 66.3 Å² and 98 atoms; the film is strained by −3.5% and −4.6% in the plane and +4.6% along its normal", "values": {"valence_offset_eV": -0.88, "conduction_offset_eV": 0.12, "work_of_separation_J_per_m2": 0.57, "shortest_distance_across_A": 2.16, "interface_dipole_eV": 2.9, "alignment": "between types I and II, as the two conduction edges are nearly level"}, "standard_errors": {}, "definitions": {"valence_offset_eV": "The film's valence edge less the substrate's.", "conduction_offset_eV": "The film's conduction edge less the substrate's.", "work_of_separation_J_per_m2": "The energy to part the interface into two relaxed slabs, with the film still strained.", "shortest_distance_across_A": "The shortest distance between an atom of the substrate and one of the film.", "interface_dipole_eV": "How far joining raises the film's levels against the substrate's, from where a common vacuum level puts them."}, "search": ["the learned potential PET-MAD, with D3's dispersion, relaxed 32 placings, and has a work of separation of 0.41 J/m² for this one", "Cs₂HgO₂ ends, before relaxing and in one cell of its face, in Cs, O at 0.8 Å, Hg at 1.4 Å, O at 2.0 Å", "LaBr₃ ends, before relaxing and in one cell of its face, in Br, LaBr at 1.6 Å, Br at 2.1 Å"], "other_endings": [], "bonding": "shortest distance across 2.16 Å (La–O, the film's atom first); contacts within 1.17 times their covalent radii and 0.7 Å of both atoms' shortest: La–O 1.5 per nm² at 2.16 Å, Br–Cs 10.6 per nm² at 3.32–3.87 Å", "structure": {"cell_A": [[4.358, 0.0, 0.0], [0.0, 15.217, 0.0], [0.0, 0.0, 56.0]], "symbols": "Cs O Hg O Cs Cs O Hg O Cs Cs O Hg O Cs Cs O Hg O Cs Cs O Hg O Cs Cs O Hg O Cs Cs O Hg O Cs Cs O Hg O Cs Cs O Hg O Cs Cs O Hg O Cs Br Br La Br Br La Br Br Br Br La Br Br La Br Br Br Br La Br Br La Br Br Br Br La Br Br La Br Br Br Br La Br Br La Br Br Br Br La Br Br La Br Br", "substrate_atoms": 50, "positions_from_the_learned_potential_A": [[0.0, 0.51, 7.15], [0.0, 3.07, 8.19], [4.36, 5.0, 8.46], [4.35, 6.95, 8.8], [2.17, 2.13, 9.97], [2.18, 6.69, 11.26], [4.36, 1.84, 12.16], [0.0, 3.74, 12.73], [0.0, 5.64, 13.3], [2.18, 0.82, 14.13], [2.18, 5.42, 15.5], [4.36, 0.6, 16.34], [0.0, 2.5, 16.9], [0.0, 4.4, 17.47], [0.0, 7.18, 18.3], [2.18, 4.17, 19.68], [2.18, 6.96, 20.51], [0.0, 1.25, 21.08], [4.34, 3.16, 21.52], [0.0, 5.95, 22.6], [2.14, 2.93, 23.77], [2.19, 5.74, 24.87], [4.34, 15.19, 25.12], [4.28, 1.9, 25.35], [0.0, 4.45, 26.57], [2.18, 8.12, 7.15], [2.18, 10.68, 8.19], [2.18, 12.61, 8.46], [2.17, 14.56, 8.8], [4.35, 9.74, 9.97], [4.36, 14.29, 11.26], [2.18, 9.45, 12.16], [2.18, 11.35, 12.73], [2.18, 13.25, 13.3], [0.0, 8.43, 14.13], [4.36, 13.02, 15.5], [2.18, 8.2, 16.34], [2.18, 10.1, 16.9], [2.18, 12.0, 17.47], [2.18, 14.79, 18.3], [4.36, 11.78, 19.68], [4.36, 14.56, 20.51], [2.18, 8.86, 21.08], [2.18, 10.74, 21.58], [2.19, 13.46, 22.58], [0.05, 10.44, 24.0], [0.03, 13.23, 24.85], [2.22, 7.65, 25.36], [2.24, 9.56, 25.79], [2.25, 12.23, 26.8], [2.39, 5.84, 48.85], [2.39, 2.73, 47.29], [0.21, 4.85, 47.02], [0.21, 7.83, 46.57], [2.39, 5.58, 44.99], [2.39, 8.59, 44.55], [0.21, 3.05, 44.35], [0.21, 7.32, 42.81], [2.39, 2.27, 41.61], [2.39, 6.55, 40.06], [0.21, 1.01, 39.86], [0.21, 4.02, 39.38], [2.39, 1.77, 37.82], [2.39, 4.78, 37.34], [0.21, 6.84, 37.14], [0.21, 3.51, 35.59], [2.39, 6.08, 34.39], [2.39, 2.74, 32.85], [0.21, 4.82, 32.7], [0.21, 7.82, 32.15], [2.39, 5.54, 30.6], [2.38, 8.54, 30.14], [0.22, 2.99, 29.93], [0.19, 7.52, 28.34], [2.39, 13.45, 48.85], [2.39, 10.34, 47.29], [0.21, 12.46, 47.02], [0.21, 0.22, 46.57], [2.39, 13.18, 44.99], [2.39, 0.98, 44.55], [0.21, 10.65, 44.35], [0.21, 14.92, 42.81], [2.39, 9.88, 41.61], [2.39, 14.16, 40.06], [0.21, 8.62, 39.86], [0.21, 11.63, 39.38], [2.39, 9.38, 37.82], [2.39, 12.39, 37.34], [0.21, 14.45, 37.14], [0.21, 11.12, 35.59], [2.39, 13.69, 34.39], [2.39, 10.31, 32.81], [0.21, 12.38, 32.73], [0.22, 0.19, 32.28], [2.39, 13.15, 30.68], [2.4, 0.9, 30.3], [0.2, 10.66, 29.81], [0.23, 15.04, 28.49]], "relaxed_positions_A": [[0.0, 0.51, 7.15], [0.0, 3.07, 8.19], [4.36, 5.0, 8.46], [4.35, 6.95, 8.8], [2.17, 2.13, 9.97], [2.18, 6.69, 11.26], [4.36, 1.84, 12.16], [0.0, 3.74, 12.73], [0.0, 5.64, 13.3], [2.18, 0.82, 14.13], [2.18, 5.42, 15.5], [4.36, 0.6, 16.34], [0.0, 2.5, 16.9], [0.0, 4.4, 17.47], [0.0, 7.18, 18.3], [2.18, 4.17, 19.68], [2.18, 6.96, 20.51], [0.0, 1.25, 21.08], [4.36, 3.17, 21.5], [0.01, 5.99, 22.58], [2.17, 2.91, 23.56], [2.21, 5.89, 24.76], [4.39, 14.95, 24.93], [4.35, 1.67, 24.93], [-0.03, 4.08, 26.3], [2.18, 8.12, 7.15], [2.18, 10.68, 8.19], [2.18, 12.61, 8.46], [2.17, 14.56, 8.8], [4.35, 9.74, 9.97], [4.36, 14.29, 11.26], [2.18, 9.45, 12.16], [2.18, 11.35, 12.73], [2.18, 13.25, 13.3], [0.0, 8.43, 14.13], [4.36, 13.02, 15.5], [2.18, 8.2, 16.34], [2.18, 10.1, 16.9], [2.18, 12.0, 17.47], [2.18, 14.79, 18.3], [4.36, 11.78, 19.68], [4.36, 14.56, 20.51], [2.18, 8.86, 21.08], [2.19, 10.69, 21.79], [2.2, 13.48, 22.46], [0.02, 10.34, 24.01], [0.07, 12.96, 24.82], [2.26, 7.51, 25.87], [2.32, 9.11, 27.13], [2.27, 12.41, 26.89], [2.34, 6.09, 48.76], [2.34, 2.99, 47.2], [0.16, 5.1, 46.94], [0.16, 8.08, 46.49], [2.34, 5.83, 44.9], [2.34, 8.84, 44.46], [0.16, 3.3, 44.27], [0.16, 7.57, 42.73], [2.33, 2.53, 41.53], [2.33, 6.8, 39.97], [0.16, 1.26, 39.78], [0.16, 4.27, 39.3], [2.34, 2.02, 37.73], [2.34, 5.03, 37.25], [0.16, 7.09, 37.06], [0.16, 3.76, 35.51], [2.33, 6.33, 34.3], [2.34, 2.96, 32.75], [0.16, 5.15, 32.53], [0.15, 8.04, 31.65], [2.33, 5.64, 30.52], [2.32, 8.65, 29.25], [0.16, 3.12, 29.75], [0.14, 6.85, 28.13], [2.34, 13.7, 48.76], [2.34, 10.6, 47.2], [0.16, 12.71, 46.94], [0.16, 0.47, 46.49], [2.34, 13.44, 44.9], [2.34, 1.23, 44.46], [0.16, 10.91, 44.27], [0.16, 15.18, 42.73], [2.33, 10.13, 41.53], [2.33, 14.41, 39.97], [0.16, 8.87, 39.78], [0.16, 11.88, 39.3], [2.34, 9.63, 37.73], [2.34, 12.64, 37.25], [0.16, 14.7, 37.06], [0.16, 11.37, 35.51], [2.33, 13.94, 34.3], [2.33, 10.53, 32.72], [0.16, 12.52, 32.63], [0.16, 0.37, 32.2], [2.33, 13.31, 30.57], [2.34, 1.07, 30.26], [0.14, 10.83, 29.43], [0.15, 15.2, 28.34]], "largest_force_eV_per_A": 0.036}, "notes_on_the_results": {"warnings": ["The joined cell has rearranged, moving an atom of O in Cs₂HgO₂ by 1.4 Å, and another search could end elsewhere."]}, "run_times": ["structure search with the learned potential PET-MAD and D3 (98 atoms): 144 s on 16 vCPUs (AMD EPYC).", "r²SCAN+rVV10 potentials and edges of a bulk crystal in our DFT code, 2 runs (5 to 8 atoms): 7 to 8 s each on 16 vCPUs (AMD EPYC).", "HSE06 band edges of a bulk crystal in our DFT code, 2 runs (5 to 8 atoms): 10 to 11 s each on 16 vCPUs (AMD EPYC).", "r²SCAN+rVV10 relaxation of a slab in our DFT code, 3 runs (48 to 98 atoms): 70 to 699 s each on 16 vCPUs (Intel Xeon).", "r²SCAN+rVV10 single point of a slab in our DFT code, 3 runs (48 to 98 atoms): 33 to 158 s each on 16 vCPUs (Intel Xeon)."]}